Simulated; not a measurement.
{"title": "Ordered monolayers of R–SO₃H (R = octadecyl) on bare AlN(10-10)", "method": "Plane-wave PAW DFT in VASP 6.6.1, at 0 K with no vibrations. rev-vdW-DF2 relaxed the structures, and r²SCAN+rVV10, optB88-vdW and BEEF-vdW are single points on those. The three vdW-DFs use VASP's recommended PAW datasets at 500 eV, and r²SCAN+rVV10 harder ones at 600 eV. The single points have real-space projectors, a dipole correction and on a metal a finer mesh of k-points than the relaxations. Smearing is Gaussian, of 0.15 eV on a metal and otherwise 0.03, and energies are extrapolated to none. At each density, rigid molecules with extended chains were packed from random starts, the learned potential PET-MAD-S with D3 relaxed and varied the best of those, and DFT relaxed the lowest few. The free molecule is the lowest of up to four conformers, with its chain extended. A second search on the potential began from the lowest arrangements of the heads and their protons that it had found with ethyl tails.", "known_errors": "This kind of calculation missed our marks against measured monolayers, each of which was compared at its measured density, or else at the one with the lowest energy per molecule. For 33 layers the change of work function was off by 0.5 to 0.6 eV (69 to 87%, by the functional), mostly too negative, which is about as poor as guessing one value. Only 8 of those were measured from a clean face, and there rev-vdW-DF2 was off by 0.4 eV (56%). The tilts of 22 were off by 23° (109%), mostly too large. The thicknesses of 13 were off by 18%, and the densities of 18 by 19%, both mostly too small. The energies are unchecked. A second, harder search of 55 random layers found a packing over 0.1 eV lower for 3 of them, by up to 0.3 eV (16%). It moved their changes of work function, which depend strongly on the packing, by about 0.14 eV (12%) on average, and by up to 1.6 eV. Finer k-points moved 16 layers' energies by at most 0.02 eV (0.3% on average). The layer is a perfect crystal with at most three molecules in its cell, on a flat face. So small a cell can space the heads unevenly, which overstates a layer's crowding. A real layer has disordered chains, domains and pinholes, and may rebuild the face, as thiolates do on Cu, Ag and Au by binding adatoms. The search started from the stated form of the head, with acidic protons free to move, so another form may be lower. No barrier to forming the layer, or to its falling apart, was calculated. The energies leave out the entropy that a gas loses on binding, and any solvent, so they don't by themselves say which density forms. ", "face": {"name": "bare AlN(10-10)", "made": "The slab was cut from the bulk crystal, with 4 bilayers and a bare, relaxed back. The lowest 2 are held. It keeps the lattice constants of r²SCAN+rVV10, and was relaxed again in each layer's own cell."}, "molecule": {"formula": "C₁₈H₃₈O₃S", "smiles": "OS(=O)(=O)CCCCCCCCCCCCCCCCCC", "R": "octadecyl"}, "equation": "R–SO₃H → RSO₃* + H*", "notation": "* marks what is on the face, and a negative energy is downhill from the clean face and the gas. The H* is on one of the face's anions. A tilt is from the face's normal, and the thickness runs from the clean face's highest atom to each molecule's highest, both other than H, and is averaged over the cell's molecules. The change of work function is that of the vacuum level over the face, against that under the slab. It leaves out band bending.", "layers": [{"molecules_per_nm²": 4.32, "area_per_molecule_Å²": 23.2, "molecules_in_the_cell": 2, "k_points": "2×3", "energy_of_the_equation_per_molecule_eV": {"rev-vdW-DF2": -5.77, "r²SCAN+rVV10": -6.09, "optB88-vdW": -6.58, "BEEF-vdW": -5.2}, "energy_per_area_in_rev-vdW-DF2_eV_per_nm²": -24.9, "change_of_work_function_eV": {"rev-vdW-DF2": -0.74, "r²SCAN+rVV10": -0.68, "optB88-vdW": -0.73, "BEEF-vdW": -0.61}, "tilt_of_each_tail_degrees": [42, 42], "thickness_Å": 20.2, "gauche_bonds_within_the_cell's_tails": 0, "each_molecule's_bonds_to_the_face_Å": ["O–Al 1.81", "O–Al 1.87, O–Al 1.88"], "packings_relaxed_with_the_potential": 480, "DFT's_other_packings_above_it_eV_per_molecule": [0.02, 0.08]}, {"molecules_per_nm²": 3.24, "area_per_molecule_Å²": 30.9, "molecules_in_the_cell": 1, "k_points": "3×3", "energy_of_the_equation_per_molecule_eV": {"rev-vdW-DF2": -6.33, "r²SCAN+rVV10": -6.62, "optB88-vdW": -7.07, "BEEF-vdW": -6.02}, "energy_per_area_in_rev-vdW-DF2_eV_per_nm²": -20.5, "change_of_work_function_eV": {"rev-vdW-DF2": -0.74, "r²SCAN+rVV10": -0.7, "optB88-vdW": -0.74, "BEEF-vdW": -0.65}, "tilt_of_each_tail_degrees": [51], "thickness_Å": 17.2, "gauche_bonds_within_the_cell's_tails": 0, "each_molecule's_bonds_to_the_face_Å": ["O–Al 1.88, O–Al 1.90"], "packings_relaxed_with_the_potential": 239, "DFT's_other_packings_above_it_eV_per_molecule": [0.02, 0.07]}, {"molecules_per_nm²": 2.59, "area_per_molecule_Å²": 38.6, "molecules_in_the_cell": 2, "k_points": "2×3", "energy_of_the_equation_per_molecule_eV": {"rev-vdW-DF2": -6.27, "r²SCAN+rVV10": -6.58, "optB88-vdW": -7.01, "BEEF-vdW": -5.89}, "energy_per_area_in_rev-vdW-DF2_eV_per_nm²": -16.3, "change_of_work_function_eV": {"rev-vdW-DF2": -0.31, "r²SCAN+rVV10": -0.27, "optB88-vdW": -0.31, "BEEF-vdW": -0.23}, "tilt_of_each_tail_degrees": [62, 61], "thickness_Å": 13.9, "gauche_bonds_within_the_cell's_tails": 0, "each_molecule's_bonds_to_the_face_Å": ["O–Al 1.84, O–Al 1.94", "O–Al 1.86, O–Al 1.86"], "packings_relaxed_with_the_potential": 480, "DFT's_other_packings_above_it_eV_per_molecule": [0.07, 0.09]}], "between_the_densities": {"molecules_per_nm²_with_the_lowest_energy_per_molecule": {"rev-vdW-DF2": 3.24, "r²SCAN+rVV10": 3.24, "optB88-vdW": 3.24, "BEEF-vdW": 3.24}, "one_density_is_within_0.05_eV_of_the_lowest_in_every_method": true, "energy_of_each_added_molecule_eV": {"from 2.59 to 3.24 per nm²": {"rev-vdW-DF2": -6.6, "r²SCAN+rVV10": -6.8, "optB88-vdW": -7.3, "BEEF-vdW": -6.5}, "from 3.24 to 4.32 per nm²": {"rev-vdW-DF2": -4.1, "r²SCAN+rVV10": -4.5, "optB88-vdW": -5.1, "BEEF-vdW": -2.8}}, "note": "An added molecule's energy is a small difference between two layers, which magnifies their errors several times."}, "structure_of_one_layer": {"molecules_per_nm²": 4.32, "cell_Å": [[-7.818, 1.462, 0.0], [-0.395, -5.849, 0.0], [0.0, 0.0, 54.0]], "atoms_Å": ["Al -1.43 -0.61 1.20 held", "N -2.65 -4.92 1.00 held", "Al -1.56 -3.67 1.76 held", "N -2.45 -2.00 1.84 held", "Al -0.40 -5.83 3.68 held", "N -1.29 -4.17 3.64 held", "Al -0.20 -2.92 4.51 held", "N -1.09 -1.24 4.53 held", "Al -6.85 -3.65 6.35", "N -7.75 -1.97 6.34", "Al -1.56 -3.66 7.26", "N -2.46 -1.98 7.25", "Al -7.77 1.49 9.08", "N -1.29 -4.17 9.12", "Al -0.15 -2.92 9.94", "N -3.83 -2.71 9.86", "Al -6.91 -3.54 1.20 held", "N -7.73 -1.99 1.00 held", "Al -6.64 -0.75 1.76 held", "N -7.53 0.93 1.84 held", "Al -5.49 -2.90 3.68 held", "N -6.37 -1.24 3.64 held", "Al -5.28 0.00 4.51 held", "N -6.57 -4.17 4.53 held", "Al -4.11 -2.18 6.34", "N -5.00 -0.50 6.33", "Al -6.66 -0.71 7.22", "N -7.56 0.96 7.24", "Al -5.53 -2.94 9.04", "N -6.37 -1.24 9.01", "Al -5.33 0.08 9.88", "N -1.09 -1.28 9.89", "Al -4.17 -2.07 1.20 held", "N -4.99 -0.53 1.00 held", "Al -3.90 0.72 1.76 held", "N -5.19 -3.46 1.84 held", "Al -2.75 -1.44 3.68 held", "N -3.64 0.22 3.64 held", "Al -2.94 -4.38 4.51 held", "N -3.83 -2.71 4.53 held", "Al -1.37 -0.72 6.34", "N -2.66 -4.89 6.34", "Al -4.32 -5.10 7.23", "N -5.19 -3.42 7.22", "Al -2.75 -1.44 9.03", "N -3.63 0.21 9.05", "Al -2.97 -4.37 9.93", "N -6.55 -4.17 9.88", "O -2.72 -0.55 13.44", "S -1.95 0.55 12.89", "O -2.71 1.18 11.71", "O -0.59 0.24 12.46", "C -1.88 1.88 14.09", "C -3.11 1.98 14.98", "C -2.98 3.16 15.94", "C -4.19 3.32 16.86", "C -4.05 4.53 17.79", "C -5.22 4.72 18.75", "C -5.05 5.93 19.67", "C -6.22 6.12 20.64", "C -6.04 7.33 21.55", "C -7.20 7.54 22.52", "C -7.02 8.75 23.44", "C -8.18 8.96 24.41", "C -7.99 10.16 25.33", "C -9.15 10.38 26.31", "C -8.93 11.57 27.24", "C -10.07 11.79 28.23", "C -9.83 12.98 29.16", "C -10.97 13.21 30.16", "H -1.70 2.80 13.52", "H -0.97 1.66 14.68", "H -3.24 1.03 15.54", "H -4.00 2.12 14.35", "H -2.84 4.08 15.36", "H -2.07 3.03 16.56", "H -5.11 3.43 16.25", "H -4.33 2.41 17.47", "H -3.11 4.43 18.38", "H -3.92 5.44 17.18", "H -6.16 4.83 18.17", "H -5.35 3.81 19.36", "H -4.93 6.84 19.06", "H -4.11 5.82 20.24", "H -6.34 5.21 21.26", "H -7.16 6.23 20.07", "H -5.92 8.25 20.93", "H -5.10 7.23 22.12", "H -8.15 7.65 21.95", "H -7.33 6.63 23.14", "H -6.89 9.66 22.82", "H -6.08 8.64 24.01", "H -9.13 9.08 23.83", "H -8.32 8.05 25.02", "H -7.86 11.08 24.72", "H -7.05 10.04 25.90", "H -10.09 10.51 25.74", "H -9.29 9.46 26.91", "H -8.80 12.48 26.63", "H -7.99 11.43 27.79", "H -10.22 10.87 28.84", "H -11.02 11.94 27.68", "H -8.88 12.82 29.71", "H -9.68 13.89 28.55", "H -11.11 12.34 30.81", "H -11.92 13.39 29.63", "H -10.77 14.09 30.80", "O 0.29 -2.84 11.76", "S 1.62 -2.76 12.49", "O 2.66 -2.24 11.53", "O 2.00 -4.01 13.10", "C 1.55 -1.47 13.69", "C 0.52 -1.63 14.80", "C 0.69 -0.49 15.81", "C -0.46 -0.36 16.81", "C -0.29 0.83 17.75", "C -1.47 1.03 18.71", "C -1.30 2.24 19.63", "C -2.47 2.45 20.59", "C -2.30 3.66 21.50", "C -3.47 3.86 22.47", "C -3.29 5.07 23.39", "C -4.45 5.28 24.36", "C -4.26 6.48 25.28", "C -5.42 6.69 26.26", "C -5.20 7.88 27.19", "C -6.34 8.10 28.19", "C -6.10 9.29 29.12", "C -7.23 9.51 30.12", "H 1.39 -0.54 13.12", "H 2.59 -1.48 14.07", "H 0.64 -2.61 15.31", "H -0.49 -1.60 14.37", "H 0.79 0.46 15.25", "H 1.65 -0.61 16.35", "H -1.41 -0.27 16.26", "H -0.54 -1.29 17.40", "H 0.64 0.72 18.33", "H -0.16 1.75 17.14", "H -2.40 1.13 18.13", "H -1.59 0.12 19.32", "H -1.17 3.15 19.01", "H -0.36 2.14 20.21", "H -2.60 1.54 21.20", "H -3.41 2.55 20.01", "H -2.17 4.57 20.88", "H -1.36 3.55 22.08", "H -4.41 3.97 21.89", "H -3.59 2.95 23.08", "H -3.16 5.98 22.77", "H -2.35 4.96 23.96", "H -5.39 5.39 23.79", "H -4.58 4.36 24.97", "H -4.13 7.40 24.67", "H -3.32 6.36 25.85", "H -6.36 6.82 25.69", "H -5.55 5.77 26.86", "H -5.07 8.80 26.58", "H -4.25 7.75 27.74", "H -6.49 7.18 28.79", "H -7.29 8.26 27.64", "H -5.15 9.13 29.66", "H -5.95 10.20 28.51", "H -7.36 8.64 30.78", "H -8.19 9.69 29.60", "H -7.03 10.39 30.77", "H -4.01 -2.43 10.83", "H -1.13 -0.96 10.87"]}, "run_times": ["rev-vdW-DF2 relaxation of a molecule in VASP, with the learned potential PET-MAD-S choosing the steps, 3 runs (60 atoms): 833 to 1,070 s each on 32 vCPUs (AMD EPYC).", "single points of a molecule in VASP, in rev-vdW-DF2, optB88-vdW, BEEF-vdW (60 atoms): 626 s on 32 vCPUs (AMD EPYC).", "single points of a molecule in VASP, in r²SCAN+rVV10 (60 atoms): 760 s on 32 vCPUs (AMD EPYC).", "search over packings with the learned potential PET-MAD-S and D3, 12 runs (72 to 200 atoms): 555 to 2,759 s each on 32 vCPUs (AMD EPYC, Intel Xeon).", "rev-vdW-DF2 relaxation in VASP, with the learned potential PET-MAD-S choosing the steps, 12 runs (80 to 200 atoms): 282 to 2,583 s each on 32 vCPUs (AMD EPYC, Intel Xeon).", "rev-vdW-DF2 relaxation in VASP, with the learned potential PET-MAD-S choosing the steps, 5 runs (32 to 48 atoms): 248 to 841 s each on 16 vCPUs (AMD EPYC, Intel Xeon).", "single points in VASP, in rev-vdW-DF2, optB88-vdW, BEEF-vdW, 4 runs (80 to 200 atoms): 226 to 1,576 s each on 32 vCPUs (AMD EPYC, Intel Xeon).", "single points in VASP, in r²SCAN+rVV10, 6 runs (32 to 200 atoms): 317 to 2,089 s each on 32 vCPUs (AMD EPYC, Intel Xeon).", "single points in VASP, in rev-vdW-DF2, with spin, 3 runs (92 to 200 atoms): 344 to 2,181 s each on 32 vCPUs (AMD EPYC).", "single points in VASP, in rev-vdW-DF2, optB88-vdW, BEEF-vdW, 2 runs (32 to 48 atoms): 255 to 549 s each on 16 vCPUs (AMD EPYC).", "search over packings with the learned potential PET-MAD-S and D3, 6 runs (44 to 92 atoms): 150 to 779 s each on 16 vCPUs (AMD EPYC, Intel Xeon)."]}